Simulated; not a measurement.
{"property": "ideal shear strength", "host": "SiC", "host_structure": "wurtzite", "load": "shear on (1 0 -1 0) along [-1 2 -1 0]", "series": ["Ideal strengths of wurtzite SiC", "The ideal strength of wurtzite crystals in shear on (1 0 -1 0) along [-1 2 -1 0]"], "definition": "The crystal's (1 0 -1 0) planes, whose normal is z, are sheared evenly towards [-1 2 -1 0], which is x, with its atoms and the other five stresses relaxed. The ideal strength is the first peak of the true stress against the engineering strain, along a path that keeps the cell's periodicity and the symmetry that the load leaves. It is an upper bound for a crystal with no defects, and real ones usually fail far below it.", "method": "r²SCAN, PBEsol and RPBE each relaxed the crystal and followed its own path, in VASP 6.6.1 (a patched build), in a cell of 4 atoms with 3,000 k-points and Gaussian smearing of 0.1 eV. All values are from plane waves to 600 eV and the PAW datasets Si and C_GW_new. Stresses were corrected for the basis's Pulay stress. An optimiser of ours relaxed whatever the load's symmetry leaves free, until what was left should change the stress by about 1% or 0.02 GPa, though a point, even the peak, can be some 6% high where the crystal is about to give way. The highest point was then nudged, within that symmetry, and relaxed again more tightly. A fall of under 2% or 0.03 GPa isn't counted as a peak. The peak is the highest calculated point, so its strain can be off by half a step, and its stress can be about 2% low. HSE06 is a single point at r²SCAN's peak, on 192 k-points. Its stress is the slope of its energy along that path, with r²SCAN's change to the finer mesh added, so it only estimates its own peak. The runs had no spin, and at the highest stress a start from parallel moments found no lower state. r²SCAN's path was tested near its highest stress, and further back if it was unstable there. The test took the phonons by finite displacements (Phonopy), at the 8 wavevectors of a supercell of 32 atoms with 64 k-points, and long waves in every direction from the elastic constants under that stress. It misses instabilities at other wavevectors, and any that has healed by that strain. Wavevectors are in the conventional cell's reciprocal vectors. Gaps are those on the k-mesh. There is no spin–orbit coupling, zero-point motion or temperature.", "known_errors": "On the cases calculated so far, the main method missed its check against published measurements, most of them taken from abstracts or at second hand: a crystal's lowest limit in shear differed from the stress at an indenter's first pop-in by 38% (1.9 GPa) at the median of 22 crystals, and was the higher in 12, and the order was right in 83% of the pairs whose measurements differ by over 30%. In a sample of cases, a finer k-mesh with less smearing moved most peaks by under 1%, but several metals' by up to 7%. Where a curve pauses, the mesh can also decide whether that pause counts as the first peak, and so change the value severalfold. Single points in a second code, our DFT code, on the same structures gave most peak stresses within 2%, and all over 1 GPa within 6%. Where PBEsol's peak was estimated in the same way as HSE06's, as a test, it missed that functional's own by 1% at the median, but by over 10% in a few cases.", "peak_stress_GPa": {"r2SCAN": 40.0, "PBEsol": 33.9, "RPBE": 34.8, "HSE06": 39.7}, "agreement": "The methods span 6.1 GPa, or 16% of their mean size.", "strain_at_the_peak_percent": {"r2SCAN": 28.0, "PBEsol": 26.2, "RPBE": 28.0}, "how_the_path_ends": {"r2SCAN, PBEsol and RPBE": "The stress passes through a smooth peak."}, "earlier_instability": "In r²SCAN no tested phonon or long wave is clearly unstable at a strain of 24.5%, where the stress is 97% of its highest.", "peak_stress_over_modulus_under_this_load_r2SCAN": 0.186, "unstrained_crystal": {"space_group": "P6_3mc (186)", "conventional_cell_to_which_the_indices_refer": {"r2SCAN": {"a_ang": 3.074, "c_ang": 5.047, "gamma": 120.0}, "PBEsol": {"a_ang": 3.078, "c_ang": 5.051, "gamma": 120.0}, "RPBE": {"a_ang": 3.105, "c_ang": 5.096, "gamma": 120.0}}, "modulus_under_this_load_from_the_elastic_constants_r2SCAN_GPa": 215, "the_same_from_a_parabola_through_the_path's_first_three_points_r2SCAN_GPa": 215, "structure_r2SCAN": {"cell_ang": [[-1.537, 0.0, 2.662], [3.074, 0.0, 0.0], [0.0, 5.047, 0.0]], "atoms_ang": ["Si 1.537 0.003 0.887", "Si 0.000 2.526 1.775", "C 1.537 1.900 0.887", "C 0.000 4.423 1.775"]}}, "path_r2SCAN": {"columns": ["strain_percent", "stress_GPa", "energy_meV_per_atom", "volume_change_percent", "strain_along_z_percent", "the_Si–C_bond_that_stretches_most_ang", "gap_eV"], "rows": ["0.0 | 0.0 | 0.0 | 0.0 | 0.0 | 1.882 | 2.65", "1.4 | 3.0 | 1.4 | 0.0 | 0.0 | 1.887 | 2.59", "3.5 | 7.47 | 8.4 | 0.0 | 0.1 | 1.895 | 2.5", "7.0 | 14.7 | 33.5 | 0.0 | 0.4 | 1.908 | 2.06", "10.5 | 21.4 | 74.5 | 0.0 | 0.8 | 1.922 | 1.48", "14.0 | 27.3 | 129.8 | 0.0 | 1.4 | 1.936 | 0.91", "17.5 | 32.4 | 198.0 | -0.1 | 2.1 | 1.951 | 0.38", "21.0 | 36.4 | 276.4 | -0.2 | 2.8 | 1.966 | 0.0", "24.5 | 38.9 | 362.0 | -0.5 | 3.4 | 1.978 | 0.0", "28.0 | 40.0 | 452.2 | -1.1 | 4.1 | 1.988 | 0.0", "31.5 | 39.5 | 542.6 | -1.8 | 4.6 | 1.994 | 0.0", "35.0 | 37.2 | 630.0 | -2.9 | 5.0 | 1.995 | 0.0"]}, "tests_of_stability_r2SCAN": {"columns": ["strain_percent", "lowest_phonon", "stiffness_of_the_softest_long_wave_GPa"], "rows": ["24.5 | 5.58 THz at q = (0, 0, 0.5) | 43.5"]}, "path_PBEsol_strain_percent_and_stress_GPa": "0.0 0.0; 1.4 2.75; 3.5 6.83; 7.0 13.4; 10.5 19.5; 14.0 24.9; 17.5 29.3; 21.0 32.2; 24.5 33.8; 26.2 33.9; 28.0 33.8; 31.5 32.7", "path_RPBE_strain_percent_and_stress_GPa": "0.0 0.0; 1.4 2.7; 3.5 6.73; 7.0 13.2; 10.5 19.2; 14.0 24.6; 17.5 29.1; 21.0 32.3; 24.5 34.2; 28.0 34.8; 31.5 34.0", "at_the_highest_stress_r2SCAN": {"space_group": "P2_1 (4)", "stresses_xx_yy_zz_yz_xz_xy_GPa_tension_positive": [-0.02, 0.0, -0.02, 0.0, 40.0, 0.0], "bonds_in_the_cell_with_their_lengths_unstrained_and_here_ang": ["2 Si–C: 1.88 to 1.99", "2 Si–C: 1.88 to 1.96", "2 Si–C: 1.90 to 1.88", "2 Si–C: 1.88 to 1.82"], "structure": {"cell_ang": [[-0.736, 0.0, 2.772], [2.964, 0.0, 0.0], [0.0, 4.975, 0.0]], "atoms_ang": ["Si 1.747 0.000 0.913", "Si 0.480 2.488 1.859", "C 1.855 1.875 0.833", "C 0.372 4.362 1.938"]}}, "gaps_there_on_HSE06's_mesh_eV": {"HSE06": 0.0, "r2SCAN": 0.0}, "run_times": ["r²SCAN relaxation of the crystal, in VASP (4 atoms): 147 s on 16 vCPUs (AMD EPYC).", "r²SCAN relaxations along the path, in VASP (4 atoms): 1,372 s on 16 vCPUs (Intel Xeon).", "r²SCAN single point at the peak, and a trial of moments, in VASP (4 atoms): 232 s on 16 vCPUs (AMD EPYC).", "HSE06 single point at the peak, in VASP (4 atoms): 213 s on 32 vCPUs (AMD EPYC).", "r²SCAN single point at the peak, in VASP (4 atoms): 18 s on 16 vCPUs (Intel Xeon).", "r²SCAN phonons and stiffness of the unstrained crystal, in VASP (32 atoms): 774 s on 32 vCPUs (Intel Xeon).", "r²SCAN phonons and stiffness of the strained crystal, in VASP (32 atoms): 2,147 s on 32 vCPUs (AMD EPYC).", "PBEsol relaxation of the crystal, in VASP (4 atoms): 32 s on 16 vCPUs (AMD EPYC).", "PBEsol relaxations along the path, in VASP (4 atoms): 561 s on 16 vCPUs (AMD EPYC).", "RPBE relaxation of the crystal, in VASP (4 atoms): 30 s on 16 vCPUs (AMD EPYC).", "RPBE relaxations along the path, in VASP (4 atoms): 475 s on 16 vCPUs (AMD EPYC)."]}